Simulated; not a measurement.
{"formula": "Y3Pt5Si", "space_group": "Imma", "property": "plasma frequency and Fermi velocity", "method": {"name": "r²SCAN", "program": "The DFT code and BoltzTraP2 26.3.1", "known_error": "In our tests on 28 metals, its plasma frequencies missed the measured ones by 13% in the median and were mostly too high, most of all in the magnets Fe and FeSn, at 1.7 and 2.6 times the measured."}, "notes": ["BoltzTraP2 interpolated the bands from 298 irreducible k-points. The sums over the Fermi surface are at 300 K, without spin–orbit coupling. The plasma frequency is Drude's, unscreened. All electrons are taken to have one mean free path λ, which isn't calculated. Correlations that make electrons heavier are left out."], "structure": {"cell": {"a": 7.284, "b": 12.563, "c": 7.429}, "sites": [["Y", "4e", 0, 0.25, 0.6406], ["Y", "8h", 0, 0.0504, 0.2792], ["Pt", "4c", 0.25, 0.25, 0.25], ["Pt", "16j", 0.2055, 0.107, 0.9371], ["Si", "4e", 0, 0.25, 0.0344]], "relaxed_in": "r²SCAN", "starting_structure": "a guess, made by putting other elements into another crystal's structure, and relaxing or resizing it with learned potentials"}, "values": {"plasma_frequency_eV": 3.17, "rms_fermi_velocity_1e5_m_per_s": 4.05, "resistivity_times_mean_free_path_1e-16_ohm_m2": 21.3, "lowest_plasma_frequency_eV": 2.47, "highest_plasma_frequency_eV": 4.14, "resistivity_times_mean_free_path_along_best_axis_1e-16_ohm_m2": 12.8, "resistivity_times_mean_free_path_along_worst_axis_1e-16_ohm_m2": 33.4}, "ground_state": {"method": "r²SCAN", "program": "dft", "energy_above_hull_meV_per_atom": 0, "magnetic_order": "none"}, "notes_on_the_results": {"notes": ["The plasma frequency is 4.14 eV along a, 2.61 along c and 2.47 along b, with a root mean square of 3.17. On their own k-mesh, these sums have 0.44 states per eV and atom at the Fermi level.", "The resistivity times λ is 12.8 × 10⁻¹⁶ Ω m² along a, 30.9 along c and 33.4 along b, with a harmonic mean of 21.3."]}, "run_times": {"this_property": ["r²SCAN single point with band energies, 5 runs (18 atoms, 128 k-points): from 14 s (bands at 48 k-points) to 53 s (bands at 320 k-points) on 16 vCPUs, summing to 3.0 min.", "BoltzTraP2, band interpolation and Boltzmann transport, 3 runs (18 atoms, 9 bands): from 3 s (48 irreducible k-points) to 4 s (298 irreducible k-points) on 4 vCPUs (AMD EPYC), summing to 10 s.", "Together these used 49 vCPU-minutes."]}}